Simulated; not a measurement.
{"subject": "Diffusion of N as an interstitial along the Σ3 (112)[1-10] symmetric tilt boundary of NiAl (CsCl type)", "series": ["Interstitials diffusing along the Σ3 (112)[1-10] symmetric tilt boundary of NiAl (CsCl type), in which the moving element changes", "Diffusion of N as an interstitial along grain boundaries of NiAl (CsCl type), in which the boundary changes"], "method": "Plane-wave PAW r²SCAN, at a cutoff of 510 eV, with no spin–orbit coupling, zero-point energy, tunnelling or entropy. The periodic cell has 176 sites and one defect, 9.5 Å from its images. Its size is fixed, as are the atoms at its second boundary, 13.0 Å away. The perfect crystal's cell has 128 sites, and meshes that are about as dense. A learned potential proposed the defect's forms and the hops between them, some of several atoms at once, within about 4.5 Å of the boundary. An optimiser of ours then relaxed on r²SCAN's forces the forms that might be lowest, and the forms and saddles of the lowest routes, aiming at 0.03 eV/Å, on 5 k-points and with a Gaussian smearing of 0.25 eV. Those runs had no spin. Hops in which atoms pass from site to site in a ring round the cell, or that take an antisite about half its width from the rest of the defect, were left out. Each relaxed hop was traced from end to end, in steps that move no atom by more than about 1 Å, so a short one may have no points but its ends and its top. No frequencies were calculated. Each energy is a single point on 29 k-points, with a search for lower electronic states, extrapolated from a smearing of 0.15 eV. There the program solves a few k-points and interpolates to the rest, and the search's trials take a coarser mesh. The other methods are such single points on r²SCAN's deciding structures, on 29 k-points, scaled to their own volume of NiAl: PBEsol (480 eV, lengths × 0.9993) and RPBE (480 eV, lengths × 1.0186). Lengths, charges and moments are r²SCAN's. A route is a chain of hops that carries N on without end, at least partly along the named direction, and its migration barrier is its highest point over that defect's lowest form. Each migration barrier counts from the lowest state in its own cell, so where the boundary binds the mover it can have a higher one than the crystal and still carry more.", "known_errors": "In random cases without a gap, a second search, twice as hard and on another potential, changed the easiest direction's value by 0.03 eV on average (2% of the mean value), and by over 0.1 eV in 4 of 32, and the other direction's by 0.02 eV on average (1% of the mean value), and by over 0.1 eV in 3 of 32. In tests, mostly of metals' grain boundaries, a new search in a cell of about twice the area changed the easiest direction's value by 0.15 eV on average (8% of the mean value), and by over 0.1 eV in 7 of 12, and the other direction's by 0.13 eV on average (6% of the mean value), and by over 0.1 eV in 3 of 11. One ordered boundary or interface at 0 K isn't a real one, which is more disordered and has many routes.", "lab_check": "Too few measurements could be compared to pass or fail our migration barriers in conducting compounds. The mean error of r²SCAN was 1.56 eV for 3 loosely measured activation energies of guests in films of TiN (205% of their size, with all of ours too high). Such measurements disagree widely, and a film may have open gaps between its grains.", "clean_boundary": {"method": "r²SCAN", "crystal": "CsCl type", "sigma": 3, "disorientation_deg": 60.0, "energy_J_m2": 0.427, "excess_volume_A": 0.12, "roomiest_hole_radius_A": 1.81, "roomiest_hole_radius_in_the_bulk_A": 1.6, "repeat_in_coincidence_cells": 1, "found_by": "A search of 1,011 trials on interatomic potentials, ranked by the learned PET-MAD, varied the grains' slide, the boundary's number of atoms and its repeat, at the crystal's composition. r²SCAN relaxed the lowest candidates, and this is the lowest of those that ended soundly, or the simplest that ties with it."}, "in_the_perfect_crystal": [{"defect": "N as an interstitial", "searched": {"PET-MAD": {"starts": 23, "forms": 2, "paths": 15}, "r²SCAN": {"forms": 2, "paths": 1}}, "forms": [{"form": "A", "N": {"neighbours_A": {"Ni": [1.85, 1.85], "Al": [1.98, 1.98, 1.98, 1.98]}, "next_atom_beyond_those_A": 3.24, "Voronoi_volume_A3": 7.3, "Bader_charge_e": -2.29}, "over_the_lowest_form_eV": {"r²SCAN": 0.0}}, {"form": "B", "N": {"neighbours_A": {"Al": [1.79, 1.79], "Ni": [2.0, 2.0, 2.0, 2.01]}, "next_atom_beyond_those_A": 3.24, "Voronoi_volume_A3": 7.2}, "over_the_lowest_form_eV": {"r²SCAN": 0.16}}], "main_hops": [{"hop": 1, "between_forms": ["A", "B"], "atoms_that_move_A": [["N", 1.43]], "N_at_the_top": {"neighbours_A": {"Al": [1.81, 1.81], "Ni": [1.88, 1.88]}, "next_atom_beyond_those_A": 2.57, "Voronoi_volume_A3": 8.0, "Bader_charge_e": -1.93}, "top_over_its_two_ends_eV": {"r²SCAN": [0.54, 0.38]}, "top_over_the_lowest_form_eV": {"r²SCAN": 0.54}}], "lowest_route_in_any_direction": {"hops_in_a_repeat": 2, "repeat_A": 2.86, "highest_hop": 1, "migration_barrier_eV": {"r²SCAN": 0.54, "PBEsol": 0.51, "RPBE": 0.41}}}], "at_the_boundary": [{"defect": "N as an interstitial", "searched": {"PET-MAD": {"starts": 82, "forms": 17, "paths": 217}, "r²SCAN": {"forms": 9, "paths": 7, "further_tops_looked_at": 10}}, "forms": [{"form": "A", "N": {"height_A": 0.0, "neighbours_A": {"Ni": [1.89, 1.89], "Al": [1.9, 1.9, 2.05, 2.05]}, "next_atom_beyond_those_A": 3.06, "Voronoi_volume_A3": 7.4}, "over_the_lowest_form_eV": {"r²SCAN": 0.0}}, {"form": "B", "N": {"height_A": 0.0, "neighbours_A": {"Al": [1.84, 1.84], "Ni": [1.91, 1.91, 2.14, 2.15]}, "next_atom_beyond_those_A": 3.08, "Voronoi_volume_A3": 7.6}, "over_the_lowest_form_eV": {"r²SCAN": 0.07}}, {"form": "C", "N": {"height_A": 1.15, "neighbours_A": {"Ni": [1.87, 1.89], "Al": [1.91, 1.98, 2.0, 2.04]}, "next_atom_beyond_those_A": 3.23, "Voronoi_volume_A3": 7.4}, "over_the_lowest_form_eV": {"r²SCAN": 0.5}}, {"form": "D", "N": {"height_A": 1.7, "neighbours_A": {"Ni": [1.86, 1.88], "Al": [1.91, 2.0, 2.01, 2.03]}, "next_atom_beyond_those_A": 3.21, "Voronoi_volume_A3": 7.5}, "over_the_lowest_form_eV": {"r²SCAN": 0.57}}, {"form": "E", "N": {"height_A": 1.17, "neighbours_A": {"Al": [1.8, 1.8], "Ni": [1.98, 2.0, 2.0, 2.01]}, "next_atom_beyond_those_A": 3.23, "Voronoi_volume_A3": 7.2}, "over_the_lowest_form_eV": {"r²SCAN": 0.7}}], "main_hops": [{"hop": 1, "between_forms": ["C", "A"], "atoms_that_move_A": [["N", 2.59]], "N_at_the_top": {"height_A": 0.81, "neighbours_A": {"Al": [1.82, 1.84], "Ni": [1.87, 1.94]}, "next_atom_beyond_those_A": 2.44, "Voronoi_volume_A3": 8.4}, "top_over_its_two_ends_eV": {"r²SCAN": [0.24, 0.74]}, "top_over_the_lowest_form_eV": {"r²SCAN": 0.74}}, {"hop": 2, "between_forms": ["A", "D"], "atoms_that_move_A": [["N", 1.97]], "N_at_the_top": {"height_A": 1.15, "neighbours_A": {"Al": [1.81, 1.82], "Ni": [1.88, 1.88]}, "next_atom_beyond_those_A": 2.56, "Voronoi_volume_A3": 8.4}, "top_over_its_two_ends_eV": {"r²SCAN": [0.91, 0.34]}, "top_over_the_lowest_form_eV": {"r²SCAN": 0.91}}, {"hop": 3, "between_forms": ["E", "D"], "atoms_that_move_A": [["N", 1.48]], "N_at_the_top": {"height_A": 1.38, "neighbours_A": {"Al": [1.82, 1.84], "Ni": [1.86, 1.9]}, "next_atom_beyond_those_A": 2.47, "Voronoi_volume_A3": 8.1}, "top_over_its_two_ends_eV": {"r²SCAN": [0.39, 0.51]}, "top_over_the_lowest_form_eV": {"r²SCAN": 1.08}}, {"hop": 4, "between_forms": ["B", "E"], "atoms_that_move_A": [["N", 2.7]], "N_at_the_top": {"height_A": 0.9, "neighbours_A": {"Al": [1.82, 1.83], "Ni": [1.85, 1.88]}, "next_atom_beyond_those_A": 2.52, "Voronoi_volume_A3": 8.1}, "top_over_its_two_ends_eV": {"r²SCAN": [1.08, 0.45]}, "top_over_the_lowest_form_eV": {"r²SCAN": 1.15}}, {"hop": 5, "between_forms": ["C", "B"], "atoms_that_move_A": [["N", 2.62]], "N_at_the_top": {"height_A": 0.88, "neighbours_A": {"Al": [1.79, 1.94], "Ni": [1.83, 2.02]}, "next_atom_beyond_those_A": 2.28, "Voronoi_volume_A3": 8.4}, "top_over_its_two_ends_eV": {"r²SCAN": [0.79, 1.22]}, "top_over_the_lowest_form_eV": {"r²SCAN": 1.29}}], "lowest_route_along_[1-10]": {"hops_in_a_repeat": 2, "repeat_A": {"[1-10]": 4.05, "[11-1]": 0.0}, "highest_hop": 1, "migration_barrier_eV": {"r²SCAN": 0.74, "PBEsol": 0.66, "RPBE": 0.59}}, "lowest_route_along_[11-1]": {"hops_in_a_repeat": 5, "repeat_A": {"[1-10]": 8.1, "[11-1]": 4.96}, "highest_hop": 5, "migration_barrier_eV": {"r²SCAN": 1.29, "PBEsol": 1.18, "RPBE": 1.1}}}], "result": {"in the perfect crystal": {"migration_barrier_eV": {"r²SCAN": 0.54, "PBEsol": 0.51, "RPBE": 0.41}}, "along [1-10]": {"migration_barrier_eV": {"r²SCAN": 0.74, "PBEsol": 0.66, "RPBE": 0.59}}, "along [11-1]": {"migration_barrier_eV": {"r²SCAN": 1.29, "PBEsol": 1.18, "RPBE": 1.1}}, "segregation_energy_eV_negative_if_bound": {"r²SCAN": -0.69, "PBEsol": -0.65, "RPBE": -0.61}, "easiest_direction_less_the_perfect_crystal_eV": {"r²SCAN": 0.2, "PBEsol": 0.15, "RPBE": 0.18}, "with_the_segregation_energy_counted": {"about": "That difference plus the segregation energy is the change in the activation energy of the flux that this defect carries, while it's dilute and in equilibrium with the perfect crystal. A strongly bound one soon fills its sites, and then gains less. Another defect may carry more."}, "log10_rates": {"about": "The common logarithm of (kT/h) exp(−E/kT), per second, with that migration barrier as E. The prefactor is assumed, and entropies and correlation are left out, so it may be off by a few powers of ten. It's for a defect that is already there.", "at_100_C": {"easiest direction": {"r²SCAN": 2.9, "PBEsol": 4.0, "RPBE": 4.9, "spread": 2.0}, "perfect crystal": {"r²SCAN": 5.6, "PBEsol": 6.0, "RPBE": 7.4, "spread": 1.8}}, "at_400_C": {"easiest direction": {"r²SCAN": 7.6, "PBEsol": 8.2, "RPBE": 8.7, "spread": 1.1}, "perfect crystal": {"r²SCAN": 9.1, "PBEsol": 9.3, "RPBE": 10.1, "spread": 1.0}}}}, "structures": {"of": "N as an interstitial, at the boundary, relaxed in r²SCAN", "cell_A": [[8.0999, 4.9602, 0.0], [-8.0999, 4.9602, 0.0], [0.0, 0.0, 25.9508]], "boundary_at_z_A": 12.98, "symbols": "Al Ni Ni Al Al Ni Al Ni Ni Al Al Ni Al Ni Ni Al Al Ni Al Ni Ni Al Al Ni Ni Al Al Ni Al Ni Ni Al Al Ni Ni Al Ni Al Al Ni Al Ni Al Ni Ni Al Ni Al Al Ni Al Ni Ni Al Al Ni Ni Al Ni Al Al Ni Ni Al Al Ni Al Ni Ni Al Al Ni Ni Al Ni Al Al Ni Al Ni Al Ni Ni Al Ni Al Al Ni Al Ni Ni Al Al Ni Ni Al Ni Al Al Ni Ni Al Al Ni Al Ni Ni Al Al Ni Ni Al Ni Al Al Ni Al Ni Al Ni Ni Al Ni Al Al Ni Al Ni Ni Al Al Ni Ni Al Ni Al Al Ni Ni Al Al Ni Al Ni Ni Al Al Ni Ni Al Ni Al Al Ni Al Ni Al Ni Ni Al Ni Al Al Ni Al Ni Ni Al Al Ni Ni Al Ni Al Al Ni N", "lowest_form_A": [[-1.01, 5.8, 0.0], [-1.01, 8.28, 0.0], [-3.04, 9.89, 1.26], [-3.04, 7.44, 1.31], [-3.04, 7.44, 24.64], [-3.04, 9.89, 24.69], [3.04, 0.83, 0.0], [3.04, 3.32, 0.0], [1.01, 4.93, 1.26], [1.01, 2.48, 1.31], [1.01, 2.48, 24.64], [1.01, 4.93, 24.69], [3.04, 5.8, 0.0], [3.04, 8.28, 0.0], [1.01, 9.89, 1.26], [1.01, 7.44, 1.31], [1.01, 7.44, 24.64], [1.01, 9.89, 24.69], [7.09, 5.8, 0.0], [7.09, 8.28, 0.0], [5.06, 9.89, 1.26], [5.06, 7.44, 1.31], [5.06, 7.44, 24.64], [5.06, 9.89, 24.69], [-1.01, 6.61, 2.35], [-1.01, 9.1, 2.38], [-3.04, 5.79, 3.55], [-3.04, 8.29, 3.58], [-1.01, 7.45, 4.72], [-1.01, 4.98, 4.72], [-3.04, 6.64, 5.87], [-3.04, 9.11, 5.9], [-1.02, 5.79, 7.05], [-1.01, 8.26, 7.07], [-3.02, 9.93, 8.23], [-3.04, 7.45, 8.22], [-1.01, 6.61, 9.37], [-1.0, 9.11, 9.39], [-3.03, 5.8, 10.58], [-3.0, 8.28, 10.57], [-1.01, 7.45, 11.66], [-0.99, 4.99, 11.71], [-3.04, 9.06, 12.98], [-2.92, 6.56, 12.97], [-0.99, 4.99, 14.24], [-1.01, 7.45, 14.29], [-3.0, 8.28, 15.38], [-3.03, 5.8, 15.37], [-1.0, 9.11, 16.56], [-1.01, 6.61, 16.58], [-3.04, 7.45, 17.73], [-3.02, 9.93, 17.72], [-1.01, 8.26, 18.88], [-1.02, 5.79, 18.9], [-3.04, 9.11, 20.05], [-3.04, 6.64, 20.08], [-1.01, 4.97, 21.22], [-1.01, 7.45, 21.23], [-3.04, 8.29, 22.37], [-3.04, 5.79, 22.4], [-1.01, 9.1, 23.57], [-1.01, 6.61, 23.6], [3.04, 1.65, 2.35], [3.04, 4.14, 2.38], [1.01, 0.83, 3.55], [1.01, 3.33, 3.58], [3.04, 2.49, 4.72], [3.04, 0.02, 4.72], [1.01, 1.68, 5.87], [1.01, 4.15, 5.9], [3.04, 0.83, 7.05], [3.04, 3.3, 7.07], [1.0, 4.97, 8.23], [1.01, 2.49, 8.22], [3.04, 1.66, 9.39], [3.04, 4.14, 9.37], [1.0, 0.84, 10.58], [0.98, 3.32, 10.57], [3.04, 2.44, 11.64], [3.04, 0.05, 11.72], [1.01, 4.11, 12.98], [0.9, 1.6, 12.98], [3.04, 0.05, 14.23], [3.04, 2.44, 14.31], [0.97, 3.32, 15.38], [1.0, 0.84, 15.37], [3.04, 4.14, 16.58], [3.04, 1.66, 16.56], [1.01, 2.49, 17.73], [1.0, 4.97, 17.73], [3.04, 3.3, 18.88], [3.04, 0.83, 18.9], [1.01, 4.15, 20.05], [1.01, 1.67, 20.08], [3.04, 0.02, 21.23], [3.04, 2.49, 21.24], [1.01, 3.33, 22.37], [1.01, 0.83, 22.4], [3.04, 4.14, 23.57], [3.04, 1.65, 23.6], [3.04, 6.61, 2.35], [3.04, 9.1, 2.38], [1.01, 5.79, 3.56], [1.01, 8.29, 3.58], [3.04, 7.45, 4.72], [3.04, 4.98, 4.73], [1.01, 6.64, 5.88], [1.02, 9.11, 5.9], [3.04, 5.79, 7.06], [3.04, 8.26, 7.09], [1.02, 9.93, 8.23], [1.02, 7.45, 8.24], [3.04, 6.59, 9.41], [3.04, 9.11, 9.41], [0.99, 5.81, 10.56], [1.0, 8.3, 10.61], [3.04, 7.49, 11.67], [3.04, 5.1, 11.61], [1.0, 9.09, 12.98], [0.98, 6.62, 12.98], [3.04, 5.1, 14.34], [3.04, 7.49, 14.28], [1.0, 8.3, 15.34], [0.99, 5.81, 15.38], [3.04, 9.11, 16.54], [3.04, 6.59, 16.54], [1.02, 7.45, 17.71], [1.02, 9.93, 17.72], [3.04, 8.26, 18.86], [3.04, 5.79, 18.89], [1.02, 9.11, 20.05], [1.01, 6.64, 20.07], [3.04, 4.98, 21.22], [3.04, 7.45, 21.23], [1.01, 8.29, 22.37], [1.01, 5.79, 22.39], [3.04, 9.1, 23.57], [3.04, 6.61, 23.6], [7.09, 6.61, 2.35], [7.09, 9.1, 2.38], [5.06, 5.79, 3.56], [5.06, 8.29, 3.58], [7.09, 7.45, 4.72], [7.09, 4.98, 4.73], [5.06, 6.64, 5.88], [5.06, 9.11, 5.9], [7.09, 5.79, 7.05], [7.08, 8.26, 7.08], [5.06, 9.93, 8.23], [5.06, 7.45, 8.24], [7.08, 6.61, 9.37], [7.08, 9.11, 9.39], [5.08, 5.81, 10.56], [5.07, 8.3, 10.61], [7.08, 7.45, 11.66], [7.06, 4.99, 11.71], [5.07, 9.09, 12.98], [5.09, 6.62, 12.97], [7.06, 4.99, 14.24], [7.08, 7.45, 14.29], [5.07, 8.3, 15.34], [5.08, 5.81, 15.38], [7.08, 9.11, 16.56], [7.08, 6.61, 16.58], [5.06, 7.45, 17.71], [5.06, 9.93, 17.72], [7.08, 8.26, 18.88], [7.09, 5.79, 18.9], [5.06, 9.11, 20.05], [5.06, 6.64, 20.07], [7.09, 4.98, 21.22], [7.08, 7.45, 21.24], [5.06, 8.29, 22.37], [5.06, 5.79, 22.39], [7.09, 9.1, 23.57], [7.09, 6.61, 23.6], [3.04, 3.79, 12.98]], "top_of_the_easiest_route_A": [[-1.01, 5.8, 0.0], [-1.01, 8.28, 0.0], [-3.04, 9.89, 1.26], [-3.04, 7.44, 1.31], [-3.04, 7.44, 24.64], [-3.04, 9.89, 24.69], [3.04, 0.83, 0.0], [3.04, 3.32, 0.0], [1.01, 4.93, 1.26], [1.01, 2.48, 1.31], [1.01, 2.48, 24.64], [1.01, 4.93, 24.69], [3.04, 5.8, 0.0], [3.04, 8.28, 0.0], [1.01, 9.89, 1.26], [1.01, 7.44, 1.31], [1.01, 7.44, 24.64], [1.01, 9.89, 24.69], [7.09, 5.8, 0.0], [7.09, 8.28, 0.0], [5.06, 9.89, 1.26], [5.06, 7.44, 1.31], [5.06, 7.44, 24.64], [5.06, 9.89, 24.69], [-1.01, 6.61, 2.35], [-1.01, 9.1, 2.37], [-3.03, 5.8, 3.56], [-3.03, 8.3, 3.57], [-1.0, 7.46, 4.72], [-1.0, 4.98, 4.72], [-3.02, 6.65, 5.9], [-3.02, 9.13, 5.9], [-0.99, 5.81, 7.05], [-0.99, 8.28, 7.07], [-3.01, 9.96, 8.23], [-3.02, 7.48, 8.24], [-0.99, 6.64, 9.37], [-0.99, 9.12, 9.38], [-3.03, 5.88, 10.58], [-3.01, 8.35, 10.61], [-1.0, 7.48, 11.66], [-0.96, 5.09, 11.69], [-3.03, 9.05, 12.98], [-3.03, 6.62, 12.97], [-1.04, 4.97, 14.24], [-1.04, 7.42, 14.29], [-3.07, 8.23, 15.35], [-3.06, 5.76, 15.39], [-1.05, 9.09, 16.55], [-1.04, 6.58, 16.56], [-3.06, 7.42, 17.72], [-3.07, 9.89, 17.75], [-1.04, 8.25, 18.87], [-1.03, 5.77, 18.9], [-3.06, 9.09, 20.06], [-3.06, 6.61, 20.07], [-1.03, 4.97, 21.22], [-1.03, 7.44, 21.23], [-3.05, 8.28, 22.38], [-3.05, 5.78, 22.4], [-1.02, 9.09, 23.57], [-1.02, 6.6, 23.6], [3.04, 1.65, 2.35], [3.04, 4.14, 2.38], [1.02, 0.84, 3.55], [1.02, 3.34, 3.58], [3.06, 2.51, 4.72], [3.05, 0.04, 4.73], [1.03, 1.7, 5.86], [1.03, 4.17, 5.89], [3.06, 0.86, 7.06], [3.07, 3.34, 7.08], [1.06, 5.0, 8.21], [1.04, 2.52, 8.22], [3.05, 1.7, 9.39], [3.08, 4.2, 9.39], [1.06, 0.84, 10.55], [1.09, 3.41, 10.57], [3.06, 2.54, 11.67], [3.04, 0.09, 11.73], [1.01, 4.14, 12.96], [1.01, 1.64, 12.98], [3.0, -0.0, 14.26], [3.02, 2.44, 14.28], [0.99, 3.31, 15.3], [0.97, 0.82, 15.37], [3.0, 4.1, 16.56], [3.01, 1.61, 16.57], [0.99, 2.47, 17.7], [0.99, 4.95, 17.72], [3.01, 3.28, 18.87], [3.02, 0.81, 18.89], [0.99, 4.14, 20.05], [1.0, 1.66, 20.07], [3.02, 0.0, 21.22], [3.02, 2.48, 21.23], [1.0, 3.32, 22.37], [1.0, 0.82, 22.39], [3.03, 4.13, 23.57], [3.03, 1.64, 23.6], [3.04, 6.61, 2.35], [3.04, 9.1, 2.38], [1.02, 5.8, 3.56], [1.02, 8.29, 3.57], [3.05, 7.47, 4.72], [3.05, 5.0, 4.72], [1.03, 6.65, 5.87], [1.02, 9.13, 5.89], [3.06, 5.83, 7.05], [3.04, 8.3, 7.07], [1.02, 9.95, 8.2], [1.04, 7.47, 8.23], [3.07, 6.66, 9.41], [3.04, 9.15, 9.39], [1.04, 5.84, 10.57], [1.03, 8.3, 10.6], [3.02, 7.51, 11.68], [3.05, 5.05, 11.71], [0.99, 9.1, 12.98], [0.98, 6.61, 12.99], [3.01, 4.95, 14.26], [2.94, 7.43, 14.33], [0.96, 8.28, 15.35], [0.98, 5.77, 15.38], [3.0, 9.08, 16.57], [3.0, 6.58, 16.6], [0.98, 7.43, 17.72], [0.98, 9.91, 17.72], [3.02, 8.24, 18.88], [3.01, 5.77, 18.91], [0.99, 9.1, 20.05], [0.99, 6.63, 20.08], [3.02, 4.96, 21.23], [3.02, 7.44, 21.24], [1.0, 8.28, 22.37], [1.0, 5.78, 22.4], [3.03, 9.09, 23.57], [3.03, 6.6, 23.6], [7.09, 6.61, 2.35], [7.09, 9.1, 2.38], [5.07, 5.8, 3.55], [5.07, 8.3, 3.58], [7.1, 7.46, 4.71], [7.1, 4.98, 4.71], [5.08, 6.66, 5.86], [5.08, 9.13, 5.9], [7.1, 5.8, 7.02], [7.12, 8.28, 7.06], [5.08, 9.95, 8.24], [5.08, 7.47, 8.21], [7.12, 6.6, 9.34], [7.15, 9.14, 9.36], [5.1, 5.88, 10.63], [5.09, 8.43, 10.44], [7.31, 7.42, 11.55], [7.15, 4.96, 11.66], [5.0, 9.19, 13.06], [4.75, 6.42, 13.18], [7.05, 4.98, 14.25], [7.02, 7.42, 14.22], [5.03, 8.25, 15.39], [5.03, 5.74, 15.45], [7.07, 9.08, 16.54], [7.06, 6.6, 16.55], [5.04, 7.42, 17.73], [5.04, 9.89, 17.72], [7.07, 8.25, 18.86], [7.07, 5.78, 18.89], [5.05, 9.09, 20.05], [5.05, 6.62, 20.08], [7.07, 4.97, 21.22], [7.08, 7.44, 21.23], [5.06, 8.28, 22.37], [5.05, 5.78, 22.4], [7.08, 9.09, 23.57], [7.08, 6.6, 23.6], [-2.48, 2.75, 12.16]]}, "run_times": ["search for forms and paths on the learned potential PET-MAD (177 atoms): 3,626 s on 16 vCPUs (AMD EPYC).", "r²SCAN relaxations of forms, paths and saddles in the DFT code, 30 runs (129 to 177 atoms): 122 to 2,629 s each on 8 vCPUs (AMD EPYC, Intel Xeon).", "search for forms and paths on the learned potential PET-MAD, 14 runs (129 to 177 atoms): 2 to 545 s each on 8 vCPUs (AMD EPYC, Intel Xeon).", "r²SCAN single point, with a search for lower electronic states, in the DFT code, 10 runs (129 to 177 atoms): 257 to 2,859 s each on 16 vCPUs (AMD EPYC, AMD EPYC 9755, Intel Xeon).", "r²SCAN single point, with a search for lower electronic states, in the DFT code, 4 runs (177 atoms): 53 to 78 s each on one H100.", "PBEsol stresses of the perfect crystal, for its lattice, in the DFT code (2 atoms): 5 s on 16 vCPUs (AMD EPYC).", "PBEsol single point, with a search for lower electronic states, in the DFT code, 3 runs (177 atoms): 27 to 34 s each on one H100.", "RPBE stresses of the perfect crystal, for its lattice, in the DFT code (2 atoms): 7 s on 16 vCPUs (AMD EPYC).", "RPBE single point, with a search for lower electronic states, in the DFT code, 4 runs (129 to 177 atoms): 26 to 33 s each on one H100.", "PBEsol single point, with a search for lower electronic states, in the DFT code, 3 runs (129 to 176 atoms): 129 to 508 s each on 16 vCPUs (AMD EPYC, Intel Xeon).", "RPBE single point, with a search for lower electronic states, in the DFT code, 2 runs (129 to 176 atoms): 179 to 532 s each on 16 vCPUs (Intel Xeon, Intel Xeon 6975P-C).", "r²SCAN single point, with a search for lower electronic states, in the DFT code (128 atoms): 31 s on one H200.", "PBEsol single point, with a search for lower electronic states, in the DFT code (128 atoms): 17 s on one H200.", "RPBE single point, with a search for lower electronic states, in the DFT code (128 atoms): 22 s on one H200."]}